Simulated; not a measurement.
{"series": "Single impacts of He on bare W(100), along the normal, aimed at point 13 of an evenly scattered sequence", "what_changes": "the impact's energy", "about": "These values are gathered from the members' own records, and the series may have further members that aren't given here. A pair of members is compared in the methods that have both. The methods disagree on it if two put it in opposite orders, each by more than any stated margin, and it's otherwise too close to tell if one is within that margin. Signs are counted likewise. A percentage is null where the mean size is within the margin. Agreement between methods doesn't show that they're right.", "quantities": [{"quantity": "the share of its energy that the projectile takes away, in %", "methods_and_checks": ["Each value is from one trajectory of a neutral atom into a slab at rest, by Born–Oppenheimer dynamics in VASP in the functional that is named. In r²SCAN this method passed our check against measured scattering and trapping of noble gases on Pt and W, which doesn't test damage or sputtering. The periodic cells are small, which can change what leaves and the damage. Such cells were tested against much larger ones with Ar, on a learned potential. Where either cell lost an atom off its top, both lost as many in about 70%. The counts of broken bonds differed by 28% of their mean. Bonds are judged by distance."], "members": [{"member": "8 eV", "note": "In r²SCAN: The He is reflected, and keeps 7.50 eV (93.7% of its energy). Nothing else leaves within 115 fs. No bond is left broken or new. Its own record lists a doubt.", "r²SCAN": 93.7}, {"member": "15 eV", "note": "In r²SCAN: The He is reflected, and keeps 13.04 eV (86.9% of its energy). Nothing else leaves within 103 fs. No bond is left broken or new.", "r²SCAN": 86.9}, {"member": "25 eV", "note": "In r²SCAN: The He is reflected, and keeps 20.28 eV (81.1% of its energy). Nothing else leaves within 215 fs. No bond is left broken or new.", "r²SCAN": 81.1}]}, {"quantity": "the projectile's greatest depth beneath the host's highest atom, in Å", "methods_and_checks": ["Each value is from one trajectory of a neutral atom into a slab at rest, by Born–Oppenheimer dynamics in VASP in the functional that is named. In r²SCAN this method passed our check against measured scattering and trapping of noble gases on Pt and W, which doesn't test damage or sputtering."], "members": [{"member": "8 eV", "note": "Its own record lists a doubt.", "r²SCAN": 0.12}, {"member": "15 eV", "r²SCAN": 0.55}, {"member": "25 eV", "r²SCAN": 0.92}]}, {"quantity": "the greatest kinetic energy of any of the slab's atoms, in eV", "methods_and_checks": ["Each value is from one trajectory of a neutral atom into a slab at rest, by Born–Oppenheimer dynamics in VASP in the functional that is named. In r²SCAN this method passed our check against measured scattering and trapping of noble gases on Pt and W, which doesn't test damage or sputtering."], "members": [{"member": "8 eV", "note": "Its own record lists a doubt.", "r²SCAN": 0.3}, {"member": "15 eV", "r²SCAN": 1.1}, {"member": "25 eV", "r²SCAN": 1.55}]}, {"quantity": "the potential energy at the step with the greatest force on the projectile, in eV", "methods_and_checks": ["Single points in VASP on structures from one r²SCAN trajectory for each member, counted from the slab at rest and the projectile far away. All the methods share those structures, and what an impact leaves is partly chance, so their agreement doesn't make a jump between members a trend. No such energy has been checked against a measurement."], "members": [{"member": "8 eV", "note": "Its own record lists a doubt.", "r²SCAN": 6.83, "r²SCAN+rVV10": 6.76, "PBEsol": 6.43, "RPBE": 7.24}, {"member": "15 eV", "r²SCAN": 14.5, "r²SCAN+rVV10": 14.45, "PBEsol": 13.98, "RPBE": 14.98}, {"member": "25 eV", "r²SCAN": 20.17, "r²SCAN+rVV10": 20.11, "PBEsol": 19.57, "RPBE": 20.63}], "agreement": {"margin": 0.2, "all methods": {"on_each_member's_sign": {"agree": 3, "disagree": 0}, "on_each_pair's_order": {"agree": 3, "disagree": 0}}, "r²SCAN+rVV10 against r²SCAN": {"on_each_member's_sign": {"agree": 3, "disagree": 0}, "on_each_pair's_order": {"agree": 3, "disagree": 0}, "mean_difference": -0.06, "mean_absolute_difference_as_percent_of_the_mean_size": 0.4, "mean_absolute_difference_in_changes_between_members_as_percent_of_their_mean_size": 0.1}, "PBEsol against r²SCAN": {"on_each_member's_sign": {"agree": 3, "disagree": 0}, "on_each_pair's_order": {"agree": 3, "disagree": 0}, "mean_difference": -0.507, "mean_absolute_difference_as_percent_of_the_mean_size": 3.7, "mean_absolute_difference_in_changes_between_members_as_percent_of_their_mean_size": 1.5}, "RPBE against r²SCAN": {"on_each_member's_sign": {"agree": 3, "disagree": 0}, "on_each_pair's_order": {"agree": 3, "disagree": 0}, "mean_difference": 0.45, "mean_absolute_difference_as_percent_of_the_mean_size": 3.3, "mean_absolute_difference_in_changes_between_members_as_percent_of_their_mean_size": 0.5}}}]}